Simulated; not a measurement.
{"material": "I4/mmm Ba₂HfS₄(110) on Imma MgB₇(011)", "family": "junctions of semiconductors and insulators", "design": {"substrate": "MgB7", "film": "Ba2HfS4", "fit": 1}, "method": "One abrupt interface between two stoichiometric slabs in vacuum, at 0 K, with the film strained to the substrate. Indices are on the axes of each space group's standard setting. Each crystal was relaxed beforehand in r²SCAN+rVV10 in VASP. The learned potential PET-MAD ranked its faces and endings, and with D3 chose the arrangement, and but for magnetic metals and some other magnets set the film's thinning and inner displacements and each slab's far face, which DFT holds as they are. r²SCAN+rVV10 in our DFT code (PAW, 480 eV, dipole correction) relaxed up to 6 Å on each side of the interface, and the same atoms of each slab alone, for up to three pairs of endings. The values are those of the pair with the highest work of separation less the cost of its two cuts, which is the potential's less what the bare slabs gain in DFT. Band edges are those of the unstrained bulk crystals in HSE06, plus any spin–orbit shift from r²SCAN in VASP, lined up by the atoms' potentials in each slab's middle, and followed to the interface along any field there.", "check_against_measurements": {"summary": "The valence offsets were compared with published measurements on 103 pairs, whatever face was measured, and the conduction offsets on 40, many of them derived from measured gaps. They were 0.91 and 0.93 eV off (root mean square). Half of the valence offsets were within 0.38 eV, but 19 missed by over 1 eV, and the worst by 3.9 eV. Sorted afterwards, those with a face that is said to be made neutral by a partly filled plane, or with a warning of a field, did no better than predicting no change, and those with a gap of over 6 eV were about 1.2 eV off. The work and the dipole are unchecked. About a fifth of the library was added after this comparison: most of its magnets, ordered alloys and semimetals, every crystal of over 24 atoms, and those with Pr, Nd or a noble gas.", "properties": {"valence offset": {"bar": "missed, with a mean error in a change of 0.92 eV, against a bar of 0.35 and 1.76 for predicting no change", "least_change_taken_as_resolved": "0.95 eV"}, "conduction offset": {"bar": "missed, with a mean error in a change of 0.70 eV, against a bar of 0.35 and 1.42 for predicting no change", "least_change_taken_as_resolved": "0.95 eV"}}}, "known_limit": "Our DFT code often warns that a k-mesh, which is shifted off Γ, lacks the crystal's symmetry. For 107 bulk crystals with that warning, the HSE06 gaps were within 0.1 eV of VASP's. Its effect on the slabs is untested.", "warnings": ["Only those faces of MgB₇ that have small cells were tried, so it may have one of lower energy.", "Nothing tests how far the two crystals would react in time, or whether this interface could be grown. Other faces, endings or oxygen contents can give very different values."], "caution": "Some of these results are doubtful; see the notes after them.", "substrate": {"formula": "MgB7", "space_group": "Imma", "lattice_lengths_A": [5.954, 10.416, 8.092], "face": "(011)", "cells_in_the_ending": 1, "outer_planes_before_relaxing": "MgB₅, B₄ at 1.1 Å, B at 1.3 Å, B at 2.0 Å", "on_the_relaxed_bare_face": "each element's outermost atom lies at a depth of 0.0 Å for B and 0.2 Å for Mg", "hse06_gap_eV": 2.15, "r2scan_rvv10_gap_without_spin_orbit_coupling_eV": 1.67, "spin_orbit_coupling_included": false, "bare_ionisation_energy_eV": 5.93, "bare_electron_affinity_eV": 3.77}, "film": {"formula": "Ba2HfS4", "space_group": "I4/mmm", "lattice_lengths_A": [4.922, 4.922, 15.737], "face": "(110)", "cells_in_the_ending": 1, "outer_planes_before_relaxing": "S, Ba₂HfS₂ at 1.7 Å (the cut goes through a plane of S₂, and leaves it partly filled, with S)", "on_the_relaxed_bare_face": "each element's outermost atom lies at a depth of 0.0 Å for S, 1.5 Å for Hf and 1.7 Å for Ba", "note": "The lattice lengths are the unstrained crystal's, and the bare levels the strained film's.", "hse06_gap_eV": 1.62, "r2scan_rvv10_gap_without_spin_orbit_coupling_eV": 1.15, "spin_orbit_coupling_included": true, "bare_ionisation_energy_eV": 6.18, "bare_electron_affinity_eV": 4.55}, "fit": "2 cells of Ba₂HfS₄(110) on 3 of MgB₇(011), with [1-10] along [1-11], in 117.8 Å² and 386 atoms; the film is strained by +4.1% and +3.3% in the plane and −2.6% along its normal", "values": {"valence_offset_eV": -1.19, "conduction_offset_eV": -1.72, "work_of_separation_J_per_m2": 1.39, "shortest_distance_across_A": 1.94, "interface_dipole_eV": -0.94, "alignment": "staggered (type II), with the lower conduction edge in Ba₂HfS₄ and the higher valence edge in MgB₇"}, "standard_errors": {"valence_offset_eV": 0.2, "conduction_offset_eV": 0.2, "interface_dipole_eV": 0.2}, "definitions": {"valence_offset_eV": "The film's valence edge less the substrate's.", "conduction_offset_eV": "The film's conduction edge less the substrate's.", "work_of_separation_J_per_m2": "The energy to part the interface into two relaxed slabs, with the film still strained.", "shortest_distance_across_A": "The shortest distance between an atom of the substrate and one of the film.", "interface_dipole_eV": "How far joining raises the film's levels against the substrate's, from where a common vacuum level puts them.", "standard_errors": "Rough allowances for tied endings, a field in a slab, charge in r²SCAN's bands or a semimetal's gap on the k-mesh. They aren't statistical, and leave out the method's own error."}, "search": ["the learned potential PET-MAD, with D3's dispersion, relaxed 32 placings, and has a work of separation of 1.43 J/m² for this one", "MgB₇ ends, before relaxing and in one cell of its face, in MgB₅, B₄ at 1.1 Å, B at 1.3 Å, B at 2.0 Å", "Ba₂HfS₄ ends, before relaxing and in one cell of its face, in S, Ba₂HfS₂ at 1.7 Å (the cut goes through a plane of S₂, and leaves it partly filled, with S)"], "other_endings": [], "bonding": "shortest distance across 1.94 Å (S–B, the film's atom first); contacts within 1.17 times their covalent radii and 0.7 Å of both atoms' shortest: S–B 5.9 per nm² at 1.94–2.10 Å, Hf–B 4.2 per nm² at 2.32–2.59 Å, S–Mg 1.7 per nm² at 2.51–2.62 Å, Ba–B 4.2 per nm² at 3.10–3.46 Å", "structure": {"cell_A": [[-2.977, 6.595, 0.0], [-14.886, -6.595, 0.0], [0.0, 0.0, 56.0]], "symbols": "B B Mg B B B B B B B B B B B B Mg Mg B B B B B B B B B B B B Mg B B B B Mg B B B B B B B B B B B B Mg Mg B B B B B B B B B B B B Mg B B B B Mg B B B B B B B B B B B B Mg Mg B B B B B B B B B B B B Mg B B B B Mg B B B B B B B B B B B B Mg Mg B B B B B B B B B B B B Mg B B B B Mg B B B B B B B B B B B B Mg Mg B B B B B B B B B B B B Mg B B B B Mg B B B B B B B B B B B B Mg Mg B B B B B B B B B B B B Mg B B B B Mg B B B B B B B B B B B B Mg Mg B B B B B B B B B B B B Mg B B B B Mg B B B B B B B B B B B B Mg Mg B B B B B B B B B B B B Mg B B B B Mg B B B B B B B B B B B B Mg Mg B B B B B B B B B B B B Mg B B S Ba Ba Hf S S S S Ba Ba Hf S S S S Ba Ba Hf S S S S Ba Ba Hf S S S S Ba Ba Hf S S S S Ba Ba Hf S S S S Ba Ba Hf S S S S Ba Ba Hf S S S S Ba Ba Hf S S S S Ba Ba Hf S S S S Ba Ba Hf S S S S Ba Ba Hf S S S S Ba Ba Hf S S S S Ba Ba Hf S S S", "substrate_atoms": 288, "positions_from_the_learned_potential_A": [[-8.08, 2.18, 6.99], [-9.78, 2.18, 6.99], [-5.93, -2.18, 7.14], [-10.31, 0.4, 7.04], [-7.55, 0.41, 7.04], [-2.98, -0.61, 7.28], [-5.95, 0.29, 7.57], [-8.93, 1.0, 7.91], [-5.04, 2.99, 7.96], [-6.86, 2.99, 7.97], [-5.95, 4.53, 8.2], [-5.96, 1.72, 8.79], [-4.5, 4.09, 9.24], [-7.4, 4.1, 9.25], [-5.95, -1.73, 9.38], [-4.49, -0.09, 9.34], [-1.47, -0.09, 9.34], [-8.93, 1.47, 9.68], [-7.42, 2.37, 9.63], [-10.44, 2.37, 9.63], [-5.95, 4.81, 10.05], [-5.95, 1.98, 10.63], [-6.87, 3.52, 10.9], [-5.03, 3.52, 10.9], [-5.95, -1.04, 10.98], [-2.98, -0.21, 10.94], [-5.95, 0.64, 11.71], [-4.48, -0.43, 11.84], [-1.47, -0.43, 11.84], [-8.93, 1.88, 11.89], [-6.88, -2.19, 11.99], [-5.03, -2.19, 11.99], [-10.98, 0.48, 13.26], [-6.88, 0.48, 13.26], [-5.95, 3.01, 13.35], [-4.45, 5.32, 13.41], [-4.48, -1.27, 13.41], [-5.95, -2.34, 13.53], [-5.95, 5.15, 14.26], [-5.95, -0.66, 14.28], [-8.0, 1.35, 14.36], [-9.86, 1.35, 14.36], [-8.93, 2.88, 14.6], [-8.93, 0.07, 15.22], [-7.46, 2.5, 15.6], [-10.4, 2.5, 15.6], [-5.95, 3.37, 15.65], [-4.47, 4.93, 15.82], [-4.47, -1.67, 15.82], [-5.95, -0.11, 15.99], [-10.4, 0.77, 16.03], [-7.46, 0.77, 16.03], [-8.93, 3.19, 16.42], [-8.93, 0.38, 17.04], [-9.86, 1.92, 17.27], [-8.0, 1.92, 17.27], [-5.95, 3.92, 17.36], [-5.95, -1.89, 17.37], [-2.98, -0.99, 18.11], [-4.48, 4.53, 18.23], [-7.43, 4.53, 18.23], [-5.95, 0.25, 18.28], [-6.88, 2.78, 18.38], [-5.03, 2.78, 18.38], [-5.03, 5.45, 19.65], [-3.9, -1.15, 19.65], [-8.93, 1.38, 19.74], [-7.43, 3.69, 19.8], [-4.48, 3.69, 19.8], [-5.95, 2.62, 19.92], [-8.94, 3.48, 20.68], [-5.95, 4.31, 20.67], [-5.03, -0.25, 20.74], [-0.93, -0.28, 20.74], [-5.96, 1.28, 21.0], [-5.96, -1.54, 21.58], [-10.45, 0.9, 21.99], [-7.44, 0.9, 22.0], [-8.95, 1.8, 21.97], [-7.41, 3.31, 22.22], [-7.49, -3.28, 22.23], [-5.95, 4.91, 22.38], [-4.45, 5.75, 22.43], [-4.49, -0.83, 22.39], [-5.97, 1.57, 22.83], [-5.94, -1.22, 23.39], [-6.9, 0.3, 23.67], [-10.99, 0.32, 23.67], [-8.97, 2.33, 23.71], [-5.94, 3.04, 23.9], [-8.87, 3.97, 24.41], [-7.53, 2.85, 24.63], [-10.45, 2.81, 24.61], [-3.65, -1.49, 24.62], [-9.82, 1.17, 24.74], [-8.1, 1.21, 24.73], [-2.13, 2.18, 6.99], [-3.83, 2.18, 6.99], [-2.95, 4.42, 7.14], [-4.35, 0.4, 7.04], [-1.6, 0.41, 7.04], [-14.89, -0.61, 7.28], [-14.89, -6.31, 7.57], [-2.98, 1.0, 7.91], [-13.98, -3.61, 7.96], [-15.8, -3.61, 7.97], [-14.88, -2.07, 8.2], [-14.89, -4.88, 8.79], [-13.43, -2.5, 9.24], [-16.33, -2.5, 9.25], [-2.98, 4.87, 9.38], [-16.4, -0.09, 9.34], [-13.37, -0.09, 9.34], [-2.98, 1.47, 9.68], [-1.47, 2.37, 9.63], [-4.49, 2.37, 9.63], [-14.89, -1.79, 10.05], [-14.89, -4.62, 10.63], [-15.8, -3.07, 10.9], [-13.97, -3.07, 10.9], [-2.98, 5.56, 10.98], [-14.89, -0.21, 10.94], [-14.89, -5.96, 11.71], [-16.39, -0.43, 11.84], [-13.38, -0.43, 11.84], [-2.98, 1.88, 11.89], [-3.9, 4.41, 11.99], [-2.05, 4.41, 11.99], [-5.03, 0.48, 13.26], [-0.93, 0.48, 13.26], [-14.89, -3.58, 13.35], [-13.38, -1.27, 13.41], [-16.39, -1.27, 13.41], [-2.98, 4.25, 13.53], [-14.89, -1.45, 14.26], [-2.98, 5.94, 14.28], [-2.05, 1.35, 14.36], [-3.9, 1.35, 14.36], [-2.98, 2.88, 14.6], [-2.98, 0.07, 15.22], [-1.51, 2.5, 15.6], [-4.45, 2.5, 15.6], [-14.89, -3.23, 15.65], [-13.4, -1.67, 15.82], [-16.37, -1.67, 15.82], [-2.98, 6.49, 15.99], [-4.45, 0.77, 16.03], [-1.51, 0.77, 16.03], [-2.98, 3.19, 16.42], [-2.98, 0.38, 17.04], [-3.9, 1.92, 17.27], [-2.05, 1.92, 17.27], [-14.89, -2.68, 17.36], [-2.98, 4.71, 17.37], [-14.89, -0.99, 18.11], [-13.42, -2.06, 18.23], [-16.36, -2.06, 18.23], [-14.89, -6.35, 18.28], [-15.81, -3.82, 18.38], [-13.96, -3.82, 18.38], [-13.96, -1.15, 19.65], [-15.81, -1.15, 19.65], [-2.98, 1.38, 19.74], [-16.36, -2.9, 19.8], [-13.42, -2.9, 19.8], [-14.89, -3.97, 19.92], [-2.98, 3.48, 20.68], [-14.89, -2.29, 20.65], [-16.94, -0.28, 20.74], [-12.83, -0.27, 20.74], [-14.88, -5.34, 20.98], [-2.99, 5.04, 21.6], [-4.49, 0.9, 22.0], [-1.46, 0.87, 21.98], [-2.97, 1.77, 22.01], [-16.37, -3.29, 22.22], [-4.46, 3.34, 22.29], [-14.89, -1.72, 22.31], [-13.36, -0.85, 22.39], [-16.41, -0.86, 22.41], [-14.86, -5.05, 22.78], [-2.99, 5.35, 23.43], [-0.89, 0.3, 23.64], [-5.06, 0.32, 23.65], [-2.94, 2.28, 23.81], [-14.85, -3.54, 23.77], [-3.05, 3.96, 24.49], [-1.44, 2.83, 24.59], [-4.38, 2.89, 24.68], [-14.88, -1.02, 24.38], [-3.97, 1.2, 24.75], [-1.91, 1.14, 24.75], [-11.06, -4.42, 6.99], [-12.76, -4.42, 6.99], [-11.89, -2.18, 7.14], [-16.26, 0.4, 7.04], [-13.51, 0.41, 7.04], [-8.93, -0.61, 7.28], [-11.91, 0.29, 7.57], [-14.89, 1.0, 7.91], [-11.0, 2.99, 7.96], [-9.84, -3.61, 7.97], [-8.93, -2.07, 8.2], [-11.91, 1.72, 8.79], [-7.48, -2.5, 9.24], [-10.38, -2.5, 9.25], [-11.91, -1.73, 9.38], [-10.45, -0.09, 9.34], [-7.42, -0.09, 9.34], [-11.91, -5.12, 9.68], [-10.4, -4.23, 9.63], [-13.42, -4.23, 9.63], [-8.93, -1.79, 10.05], [-11.91, 1.98, 10.63], [-9.85, -3.07, 10.9], [-8.01, -3.07, 10.9], [-11.91, -1.04, 10.98], [-8.93, -0.21, 10.94], [-11.91, 0.64, 11.71], [-10.44, -0.43, 11.84], [-7.43, -0.43, 11.84], [-11.91, -4.72, 11.89], [-12.84, -2.19, 11.99], [-10.98, -2.19, 11.99], [-13.96, -6.11, 13.26], [-12.84, 0.48, 13.26], [-8.93, -3.58, 13.35], [-7.43, -1.27, 13.41], [-10.44, -1.27, 13.41], [-11.91, -2.34, 13.53], [-8.93, -1.45, 14.26], [-11.91, -0.66, 14.28], [-13.96, 1.35, 14.36], [-12.84, -5.25, 14.36], [-11.91, -3.72, 14.6], [-14.89, 0.07, 15.22], [-10.44, -4.1, 15.6], [-13.38, -4.1, 15.6], [-8.93, -3.23, 15.65], [-7.44, -1.67, 15.82], [-10.42, -1.67, 15.82], [-11.91, -0.11, 15.99], [-13.38, -5.83, 16.03], [-13.42, 0.77, 16.03], [-11.91, -3.41, 16.42], [-14.89, 0.38, 17.04], [-12.84, -4.68, 17.27], [-10.98, -4.68, 17.27], [-8.93, -2.68, 17.36], [-11.91, -1.89, 17.37], [-8.93, -0.99, 18.11], [-7.46, -2.06, 18.23], [-10.4, -2.06, 18.23], [-11.91, 0.25, 18.28], [-9.86, -3.82, 18.38], [-10.98, 2.78, 18.38], [-8.0, -1.15, 19.65], [-9.86, -1.15, 19.65], [-11.91, -5.21, 19.74], [-10.4, -2.9, 19.8], [-7.46, -2.9, 19.8], [-11.91, 2.62, 19.92], [-11.9, -3.11, 20.66], [-8.94, -2.28, 20.66], [-10.98, -0.26, 20.74], [-6.88, -0.26, 20.75], [-11.91, 1.26, 20.99], [-11.91, -1.54, 21.59], [-13.41, -5.72, 21.98], [-13.38, 0.87, 21.99], [-11.91, -4.85, 21.96], [-10.44, -3.27, 22.25], [-13.39, -3.27, 22.19], [-8.94, -1.7, 22.33], [-7.43, -0.84, 22.41], [-10.45, -0.83, 22.4], [-11.93, 1.55, 22.81], [-11.91, -1.24, 23.44], [-12.84, 0.29, 23.67], [-16.94, 0.3, 23.65], [-11.96, -4.33, 23.68], [-8.99, -3.56, 23.85], [-11.88, -2.69, 24.38], [-10.55, -3.7, 24.58], [-13.3, -3.69, 24.52], [-9.02, -1.05, 24.44], [-12.83, -5.41, 24.78], [-14.03, 1.19, 24.68], [-7.47, -2.45, 49.01], [-14.71, -0.29, 47.3], [-10.2, -2.24, 47.3], [-9.69, 2.51, 47.49], [-11.84, 1.15, 47.35], [-13.21, -3.37, 47.35], [-8.7, 0.34, 46.21], [-7.26, -2.86, 45.54], [-13.38, -3.44, 44.07], [-11.69, 1.27, 44.06], [-8.14, -0.92, 44.17], [-10.52, -1.99, 44.09], [-14.7, 0.15, 44.09], [-7.39, -2.59, 42.44], [-8.88, 0.7, 42.44], [-14.94, -0.0, 40.74], [-10.25, -1.89, 40.74], [-9.62, 2.35, 40.75], [-12.01, 1.31, 40.74], [-13.19, -3.19, 40.75], [-8.88, 0.7, 39.05], [-7.39, -2.59, 39.05], [-13.46, -3.3, 37.36], [-11.74, 1.41, 37.36], [-8.13, -0.95, 37.36], [-10.52, -1.99, 37.35], [-14.68, 0.1, 37.36], [-7.39, -2.59, 35.66], [-8.88, 0.7, 35.66], [-14.94, -0.0, 33.97], [-10.25, -1.89, 33.97], [-9.62, 2.35, 33.97], [-12.01, 1.31, 33.97], [-13.19, -3.19, 33.97], [-8.88, 0.7, 32.27], [-7.39, -2.59, 32.27], [-13.53, -3.36, 30.76], [-11.68, 1.29, 30.75], [-8.07, -1.04, 30.48], [-10.51, -2.0, 30.67], [-14.78, 0.13, 30.65], [-7.32, -2.98, 29.08], [-8.74, 0.13, 28.37], [-14.62, -0.13, 27.64], [-10.25, -2.55, 27.55], [-9.6, 2.09, 27.1], [-11.86, 1.15, 27.53], [-13.28, -2.94, 27.7], [-7.14, -2.31, 25.9], [-16.4, -2.45, 49.01], [-5.78, -0.29, 47.3], [-4.24, 4.36, 47.3], [-15.65, -4.09, 47.49], [-2.91, 1.15, 47.35], [-7.25, 3.23, 47.35], [-14.66, -6.25, 46.21], [-16.2, -2.86, 45.54], [-7.43, 3.16, 44.07], [-2.76, 1.27, 44.06], [-17.08, -0.92, 44.17], [-4.56, 4.61, 44.09], [-5.76, 0.15, 44.09], [-16.32, -2.59, 42.44], [-14.83, -5.89, 42.44], [-6.01, -0.0, 40.74], [-4.3, 4.7, 40.74], [-15.58, -4.24, 40.75], [-3.08, 1.31, 40.74], [-7.24, 3.4, 40.75], [-14.83, -5.89, 39.05], [-16.32, -2.59, 39.05], [-7.5, 3.29, 37.36], [-2.81, 1.41, 37.36], [-17.06, -0.95, 37.36], [-4.56, 4.6, 37.35], [-5.75, 0.1, 37.36], [-16.32, -2.59, 35.66], [-14.83, -5.89, 35.66], [-6.01, -0.0, 33.97], [-4.3, 4.7, 33.97], [-15.58, -4.24, 33.97], [-3.08, 1.31, 33.97], [-7.24, 3.4, 33.97], [-14.83, -5.89, 32.27], [-16.32, -2.59, 32.27], [-7.54, 3.33, 30.71], [-2.76, 1.32, 30.81], [-17.08, -1.04, 30.45], [-4.66, 4.82, 30.65], [-5.79, 0.17, 30.49], [-16.53, -2.91, 29.04], [-14.72, -6.12, 28.24], [-6.02, 0.53, 27.08], [-4.31, 4.42, 27.53], [-14.62, -4.38, 26.32], [-2.92, 0.37, 26.22], [-7.21, 3.32, 27.59], [-16.49, -2.39, 25.94]], "relaxed_positions_A": [[-8.08, 2.18, 6.99], [-9.78, 2.18, 6.99], [-5.93, -2.18, 7.14], [-10.31, 0.4, 7.04], [-7.55, 0.41, 7.04], [-2.98, -0.61, 7.28], [-5.95, 0.29, 7.57], [-8.93, 1.0, 7.91], [-5.04, 2.99, 7.96], [-6.86, 2.99, 7.97], [-5.95, 4.53, 8.2], [-5.96, 1.72, 8.79], [-4.5, 4.09, 9.24], [-7.4, 4.1, 9.25], [-5.95, -1.73, 9.38], [-4.49, -0.09, 9.34], [-1.47, -0.09, 9.34], [-8.93, 1.47, 9.68], [-7.42, 2.37, 9.63], [-10.44, 2.37, 9.63], [-5.95, 4.81, 10.05], [-5.95, 1.98, 10.63], [-6.87, 3.52, 10.9], [-5.03, 3.52, 10.9], [-5.95, -1.04, 10.98], [-2.98, -0.21, 10.94], [-5.95, 0.64, 11.71], [-4.48, -0.43, 11.84], [-1.47, -0.43, 11.84], [-8.93, 1.88, 11.89], [-6.88, -2.19, 11.99], [-5.03, -2.19, 11.99], [-10.98, 0.48, 13.26], [-6.88, 0.48, 13.26], [-5.95, 3.01, 13.35], [-4.45, 5.32, 13.41], [-4.48, -1.27, 13.41], [-5.95, -2.34, 13.53], [-5.95, 5.15, 14.26], [-5.95, -0.66, 14.28], [-8.0, 1.35, 14.36], [-9.86, 1.35, 14.36], [-8.93, 2.88, 14.6], [-8.93, 0.07, 15.22], [-7.46, 2.5, 15.6], [-10.4, 2.5, 15.6], [-5.95, 3.37, 15.65], [-4.47, 4.93, 15.82], [-4.47, -1.67, 15.82], [-5.95, -0.11, 15.99], [-10.4, 0.77, 16.03], [-7.46, 0.77, 16.03], [-8.93, 3.19, 16.42], [-8.93, 0.38, 17.04], [-9.86, 1.92, 17.27], [-8.0, 1.92, 17.27], [-5.95, 3.92, 17.36], [-5.95, -1.89, 17.37], [-2.98, -0.99, 18.11], [-4.48, 4.53, 18.23], [-7.43, 4.53, 18.23], [-5.95, 0.25, 18.28], [-6.88, 2.78, 18.38], [-5.03, 2.78, 18.38], [-5.03, 5.45, 19.65], [-3.9, -1.15, 19.65], [-8.93, 1.38, 19.74], [-7.43, 3.69, 19.8], [-4.48, 3.69, 19.8], [-5.95, 2.62, 19.92], [-8.93, 3.52, 20.68], [-5.95, 4.3, 20.65], [-5.03, -0.26, 20.76], [-0.92, -0.28, 20.75], [-5.95, 1.27, 21.0], [-5.95, -1.54, 21.59], [-10.44, 0.89, 22.01], [-7.43, 0.89, 22.02], [-8.92, 1.77, 22.08], [-7.42, 3.32, 22.27], [-7.45, -3.26, 22.3], [-5.96, 4.91, 22.29], [-4.45, 5.75, 22.41], [-4.5, -0.84, 22.41], [-5.96, 1.56, 22.85], [-5.98, -1.25, 23.4], [-6.88, 0.28, 23.67], [-11.0, 0.29, 23.66], [-8.95, 2.3, 23.87], [-5.96, 3.01, 23.94], [-8.94, 3.98, 24.45], [-7.51, 2.96, 24.81], [-10.47, 2.75, 24.67], [-3.07, -1.28, 24.43], [-9.84, 1.07, 24.83], [-8.13, 1.05, 24.63], [-2.13, 2.18, 6.99], [-3.83, 2.18, 6.99], [-2.95, 4.42, 7.14], [-4.35, 0.4, 7.04], [-1.6, 0.41, 7.04], [-14.89, -0.61, 7.28], [-14.89, -6.31, 7.57], [-2.98, 1.0, 7.91], [-13.98, -3.61, 7.96], [-15.8, -3.61, 7.97], [-14.88, -2.07, 8.2], [-14.89, -4.88, 8.79], [-13.43, -2.5, 9.24], [-16.33, -2.5, 9.25], [-2.98, 4.87, 9.38], [-16.4, -0.09, 9.34], [-13.37, -0.09, 9.34], [-2.98, 1.47, 9.68], [-1.47, 2.37, 9.63], [-4.49, 2.37, 9.63], [-14.89, -1.79, 10.05], [-14.89, -4.62, 10.63], [-15.8, -3.07, 10.9], [-13.97, -3.07, 10.9], [-2.98, 5.56, 10.98], [-14.89, -0.21, 10.94], [-14.89, -5.96, 11.71], [-16.39, -0.43, 11.84], [-13.38, -0.43, 11.84], [-2.98, 1.88, 11.89], [-3.9, 4.41, 11.99], [-2.05, 4.41, 11.99], [-5.03, 0.48, 13.26], [-0.93, 0.48, 13.26], [-14.89, -3.58, 13.35], [-13.38, -1.27, 13.41], [-16.39, -1.27, 13.41], [-2.98, 4.25, 13.53], [-14.89, -1.45, 14.26], [-2.98, 5.94, 14.28], [-2.05, 1.35, 14.36], [-3.9, 1.35, 14.36], [-2.98, 2.88, 14.6], [-2.98, 0.07, 15.22], [-1.51, 2.5, 15.6], [-4.45, 2.5, 15.6], [-14.89, -3.23, 15.65], [-13.4, -1.67, 15.82], [-16.37, -1.67, 15.82], [-2.98, 6.49, 15.99], [-4.45, 0.77, 16.03], [-1.51, 0.77, 16.03], [-2.98, 3.19, 16.42], [-2.98, 0.38, 17.04], [-3.9, 1.92, 17.27], [-2.05, 1.92, 17.27], [-14.89, -2.68, 17.36], [-2.98, 4.71, 17.37], [-14.89, -0.99, 18.11], [-13.42, -2.06, 18.23], [-16.36, -2.06, 18.23], [-14.89, -6.35, 18.28], [-15.81, -3.82, 18.38], [-13.96, -3.82, 18.38], [-13.96, -1.15, 19.65], [-15.81, -1.15, 19.65], [-2.98, 1.38, 19.74], [-16.36, -2.9, 19.8], [-13.42, -2.9, 19.8], [-14.89, -3.97, 19.92], [-2.98, 3.51, 20.68], [-14.89, -2.31, 20.65], [-16.94, -0.29, 20.75], [-12.83, -0.28, 20.74], [-14.88, -5.34, 20.98], [-2.99, 5.04, 21.61], [-4.49, 0.89, 22.02], [-1.47, 0.88, 22.0], [-2.97, 1.74, 22.06], [-16.39, -3.29, 22.26], [-4.47, 3.32, 22.31], [-14.88, -1.71, 22.3], [-13.36, -0.86, 22.39], [-16.4, -0.86, 22.42], [-14.87, -5.06, 22.8], [-2.98, 5.34, 23.44], [-0.91, 0.27, 23.66], [-5.05, 0.29, 23.69], [-2.96, 2.26, 23.85], [-14.85, -3.58, 23.81], [-3.05, 3.95, 24.51], [-1.47, 2.8, 24.62], [-4.38, 2.89, 24.73], [-14.87, -1.1, 24.4], [-4.01, 1.19, 24.83], [-1.93, 1.12, 24.81], [-11.06, -4.42, 6.99], [-12.76, -4.42, 6.99], [-11.89, -2.18, 7.14], [-16.26, 0.4, 7.04], [-13.51, 0.41, 7.04], [-8.93, -0.61, 7.28], [-11.91, 0.29, 7.57], [-14.89, 1.0, 7.91], [-11.0, 2.99, 7.96], [-9.84, -3.61, 7.97], [-8.93, -2.07, 8.2], [-11.91, 1.72, 8.79], [-7.48, -2.5, 9.24], [-10.38, -2.5, 9.25], [-11.91, -1.73, 9.38], [-10.45, -0.09, 9.34], [-7.42, -0.09, 9.34], [-11.91, -5.12, 9.68], [-10.4, -4.23, 9.63], [-13.42, -4.23, 9.63], [-8.93, -1.79, 10.05], [-11.91, 1.98, 10.63], [-9.85, -3.07, 10.9], [-8.01, -3.07, 10.9], [-11.91, -1.04, 10.98], [-8.93, -0.21, 10.94], [-11.91, 0.64, 11.71], [-10.44, -0.43, 11.84], [-7.43, -0.43, 11.84], [-11.91, -4.72, 11.89], [-12.84, -2.19, 11.99], [-10.98, -2.19, 11.99], [-13.96, -6.11, 13.26], [-12.84, 0.48, 13.26], [-8.93, -3.58, 13.35], [-7.43, -1.27, 13.41], [-10.44, -1.27, 13.41], [-11.91, -2.34, 13.53], [-8.93, -1.45, 14.26], [-11.91, -0.66, 14.28], [-13.96, 1.35, 14.36], [-12.84, -5.25, 14.36], [-11.91, -3.72, 14.6], [-14.89, 0.07, 15.22], [-10.44, -4.1, 15.6], [-13.38, -4.1, 15.6], [-8.93, -3.23, 15.65], [-7.44, -1.67, 15.82], [-10.42, -1.67, 15.82], [-11.91, -0.11, 15.99], [-13.38, -5.83, 16.03], [-13.42, 0.77, 16.03], [-11.91, -3.41, 16.42], [-14.89, 0.38, 17.04], [-12.84, -4.68, 17.27], [-10.98, -4.68, 17.27], [-8.93, -2.68, 17.36], [-11.91, -1.89, 17.37], [-8.93, -0.99, 18.11], [-7.46, -2.06, 18.23], [-10.4, -2.06, 18.23], [-11.91, 0.25, 18.28], [-9.86, -3.82, 18.38], [-10.98, 2.78, 18.38], [-8.0, -1.15, 19.65], [-9.86, -1.15, 19.65], [-11.91, -5.21, 19.74], [-10.4, -2.9, 19.8], [-7.46, -2.9, 19.8], [-11.91, 2.62, 19.92], [-11.9, -3.08, 20.66], [-8.93, -2.3, 20.65], [-10.98, -0.27, 20.75], [-6.88, -0.26, 20.75], [-11.91, 1.26, 20.98], [-11.9, -1.55, 21.6], [-13.41, -5.73, 21.98], [-13.39, 0.86, 21.98], [-11.91, -4.86, 22.0], [-10.42, -3.28, 22.25], [-13.38, -3.29, 22.21], [-8.93, -1.66, 22.29], [-7.42, -0.84, 22.4], [-10.45, -0.84, 22.39], [-11.93, 1.53, 22.8], [-11.91, -1.25, 23.44], [-12.84, 0.28, 23.66], [-16.95, 0.28, 23.67], [-11.93, -4.32, 23.72], [-8.98, -3.68, 23.87], [-11.86, -2.67, 24.42], [-10.54, -3.69, 24.59], [-13.27, -3.68, 24.59], [-9.24, -1.3, 24.45], [-12.81, -5.44, 24.8], [-14.03, 1.13, 24.7], [-7.58, -2.59, 49.08], [-14.83, -0.44, 47.37], [-10.31, -2.38, 47.37], [-9.81, 2.37, 47.56], [-11.96, 1.0, 47.42], [-13.32, -3.51, 47.43], [-8.82, 0.2, 46.28], [-7.38, -3.01, 45.61], [-13.5, -3.58, 44.14], [-11.81, 1.12, 44.13], [-8.26, -1.06, 44.24], [-10.64, -2.13, 44.16], [-14.81, 0.0, 44.16], [-7.51, -2.74, 42.51], [-9.0, 0.56, 42.51], [-15.06, -0.15, 40.82], [-10.37, -2.03, 40.82], [-9.74, 2.21, 40.82], [-12.12, 1.16, 40.82], [-13.31, -3.34, 40.82], [-8.99, 0.56, 39.12], [-7.51, -2.74, 39.12], [-13.57, -3.45, 37.43], [-11.86, 1.26, 37.43], [-8.25, -1.09, 37.43], [-10.64, -2.13, 37.43], [-14.8, -0.04, 37.43], [-7.51, -2.74, 35.73], [-9.0, 0.56, 35.73], [-15.06, -0.15, 34.04], [-10.37, -2.03, 34.04], [-9.74, 2.21, 34.04], [-12.12, 1.16, 34.04], [-13.31, -3.34, 34.04], [-8.99, 0.56, 32.34], [-7.51, -2.74, 32.34], [-13.67, -3.54, 30.78], [-11.82, 1.22, 30.8], [-8.18, -1.16, 30.55], [-10.57, -2.16, 30.73], [-14.88, 0.0, 30.76], [-7.27, -3.03, 29.13], [-8.81, 0.13, 28.52], [-14.8, -0.36, 27.72], [-10.45, -2.54, 27.57], [-9.88, 1.93, 27.18], [-12.11, 1.07, 27.62], [-13.38, -3.12, 27.79], [-7.24, -2.42, 25.95], [-16.51, -2.59, 49.08], [-5.9, -0.44, 47.37], [-4.36, 4.21, 47.37], [-15.77, -4.23, 47.56], [-3.03, 1.0, 47.42], [-7.37, 3.08, 47.43], [-14.78, -6.4, 46.28], [-16.31, -3.01, 45.61], [-7.54, 3.01, 44.14], [-2.88, 1.12, 44.13], [-17.19, -1.06, 44.24], [-4.68, 4.47, 44.16], [-5.88, 0.0, 44.16], [-16.44, -2.74, 42.51], [-14.95, -6.03, 42.51], [-6.13, -0.15, 40.82], [-4.42, 4.56, 40.82], [-15.69, -4.39, 40.82], [-3.19, 1.16, 40.82], [-7.35, 3.26, 40.82], [-14.95, -6.03, 39.12], [-16.44, -2.74, 39.12], [-7.62, 3.15, 37.43], [-2.93, 1.26, 37.43], [-17.18, -1.09, 37.43], [-4.68, 4.46, 37.43], [-5.87, -0.04, 37.43], [-16.44, -2.74, 35.73], [-14.95, -6.03, 35.73], [-6.13, -0.15, 34.04], [-4.42, 4.56, 34.04], [-15.69, -4.39, 34.04], [-3.19, 1.16, 34.04], [-7.35, 3.26, 34.04], [-14.95, -6.03, 32.34], [-16.44, -2.74, 32.34], [-7.6, 3.06, 30.82], [-2.84, 1.19, 30.86], [-17.22, -1.14, 30.5], [-4.82, 4.63, 30.7], [-5.9, 0.1, 30.59], [-16.63, -3.02, 29.14], [-14.83, -6.25, 28.4], [-5.98, 0.1, 27.07], [-4.3, 4.25, 27.52], [-14.7, -4.5, 26.23], [-2.92, 0.34, 26.34], [-7.38, 2.82, 26.8], [-16.48, -2.42, 26.0]], "largest_force_eV_per_A": 0.247}, "notes_on_the_results": {"warnings": ["Alone, the slab of MgB₇ has states deep in its gap, as a face that isn't fully reconstructed does. Its bare levels, the dipole and the work may therefore be far from a real surface's, and so may the line-up where the crystals hardly bond.", "Ba₂HfS₄'s bare levels, and so the dipole, are those of its partly filled plane, and may be far from a real surface's. So may the line-up, where the crystals hardly bond.", "In r²SCAN's narrower gaps the two crystals' bands overlap, so charge that passes between them may make the offsets too small.", "The joined cell has rearranged, moving an atom of Hf in Ba₂HfS₄ by 1.4 Å, and another search could end elsewhere.", "The crystals have begun to react or mix, and the values include that. These atoms have lost at least half of their shortest bonds to their own crystal, and are bonded to the other: 1 S of Ba₂HfS₄ (from Hf to B)."]}, "run_times": ["structure search with the learned potential PET-MAD and D3 (386 atoms): 1,235 s on 16 vCPUs (AMD EPYC).", "r²SCAN+rVV10 potentials and edges of a bulk crystal in our DFT code, 2 runs (7 to 32 atoms): 10 to 11 s each on 16 vCPUs (AMD EPYC, Intel Xeon).", "HSE06 band edges of a bulk crystal in our DFT code, 2 runs (7 to 32 atoms): 9 to 22 s each on 16 vCPUs (AMD EPYC, Intel Xeon).", "r²SCAN+rVV10 relaxation of a slab in our DFT code, 3 runs (98 to 386 atoms): 85 to 3,170 s each on 16 vCPUs (AMD EPYC, Intel Xeon).", "r²SCAN+rVV10 single point of a slab in our DFT code, 3 runs (98 to 386 atoms): 201 to 1,155 s each on 16 vCPUs (Intel Xeon)."]}